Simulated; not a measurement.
{"formula": "Ra5CmO6", "space_group": "C2/m", "property": "magnetic ground state among collinear orders", "method": {"name": "r²SCAN", "program": "dft", "known_error": "On compounds of Ce, Yb and the actinides in our tests, it told rightly whether a magnet has a net moment or is an antiferromagnet in 29 of 41, and gave moments to 30 of 43 that have no magnetic order."}, "notes": ["The moments are spins alone, and a site's is that within a sphere whose radius is about 0.4 of its atom's shortest bond.", "The values with spin–orbit coupling rest on a further run, with no atom moved and the spins started along c. All the others leave it out.", "Nearly all the compounds of Cm and Ra from which the hull is built are copies of like elements' compounds, so a missing competing phase is likelier than usual.", "Without a U, r²SCAN can turn an insulating oxide or halide with moments into a metal.", "r²SCAN can choose the wrong magnetic order in a metal."], "caution": "Some of these results are doubtful; see the notes after them.", "values": {"magnetic_order": "antiferromagnetic", "kind_of_order_is_decided_in_this_method": false, "net_moment_μB_per_formula_unit": 0.0, "site_moments_μB": {"Cm": [6.46, -6.46]}, "with_spin_orbit": {"sizes_of_spin_moments_μB": {"Cm": 6.27}}, "without_it_on_the_same_k_points": {"sizes_of_spin_moments_μB": {"Cm": 6.46}}, "list_of_orders": [{"order": "the ground state's order (spins opposed in all of the Cm–Cm pairs at 6.79 Å, none at 6.84 Å and none at 6.86 Å)", "energy_meV_per_magnetic_atom": -1.8}, {"order": "spins opposed in all of the Cm–Cm pairs at 6.79 Å, none at 6.84 Å and all at 6.86 Å", "energy_meV_per_magnetic_atom": -1.2}, {"order": "spins opposed in none of the Cm–Cm pairs at 6.79 Å, all at 6.84 Å and half at 6.86 Å", "energy_meV_per_magnetic_atom": -1.1}, {"order": "spins opposed in none of the Cm–Cm pairs at 6.79 Å, none at 6.84 Å and all at 6.86 Å", "energy_meV_per_magnetic_atom": -0.9}, {"order": "parallel spins", "energy_meV_per_magnetic_atom": 0}]}, "structure": {"cell": {"a": 6.837, "b": 11.904, "c": 6.792, "beta": 109.27}, "sites": [["Ra", "2a", 0, 0, 0], ["Ra", "4g", 0, 0.3356, 0], ["Ra", "4h", 0, 0.1677, 0.5], ["Cm", "2d", 0, 0.5, 0.5], ["O", "4i", 0.2869, 0, 0.7298], ["O", "8j", 0.2176, 0.3568, 0.7193]], "relaxed_in": "r²SCAN", "starting_structure": "a guess, made by putting other elements into another crystal's structure, with its cell estimated from like compounds, by learned potentials and a fit to DFT's volumes"}, "ground_state": {"method": "r²SCAN", "program": "dft", "energy_above_hull_meV_per_atom": 48}, "notes_on_the_results": {"notes": ["By their coarse meshes of k-points, the list's energies can be several meV off.", "The magnetic order is undecided, since the lowest states are too close to rank with confidence. One of them has a net moment of 7.0 μB per formula unit, and the values are for another. Spins are opposed in all of the Cm–Cm pairs at 6.79 Å and in none at 6.84 Å. The spins form alternating (001) layers, 6.4 Å apart. With its spins parallel, the net moment is 7.05 μB per formula unit, which counts the spin outside the spheres too.", "This is the lowest state found from six collinear starts. The list's distances and energies, per Cm, are from rougher runs with fewer k-points, on the structure relaxed from parallel spins. With the full k-points, and relaxed only where that promised a gain, this state lies 1.0 meV per Cm below parallel spins. Relaxing this order promised next to no gain, so its structure is the one to which the parallel start relaxed. The list leaves out further states, from −0.7 up.", "The ground state's Fermi level lies about 0.7 eV above a gap of about 1.9 eV, with 2 electrons between them for every 24 atoms."]}}